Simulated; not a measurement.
{"material": "P-6m2 NbN(10-10) on R-3m LiRhO₂(10-14)", "family": "metals on semiconductors and insulators", "design": {"substrate": "LiRhO2", "film": "NbN P-6m2", "fit": 1}, "method": "One abrupt interface between two stoichiometric slabs in vacuum, at 0 K, with the film strained to the substrate. Indices are on the axes of each space group's standard setting. Each crystal was relaxed beforehand in r²SCAN+rVV10 in VASP. The learned potential PET-MAD ranked its faces and endings, and with D3 chose the arrangement, and but for magnetic metals and some other magnets set the film's thinning and inner displacements and each slab's far face, which DFT holds as they are. r²SCAN+rVV10 in our DFT code (PAW, 480 eV, dipole correction) relaxed up to 6 Å on each side of the interface, and the same atoms of each slab alone, for up to three pairs of endings. The values are those of the pair with the highest work of separation less the cost of its two cuts, which is the potential's less what the bare slabs gain in DFT. Band edges are those of the unstrained bulk crystals in HSE06, plus any spin–orbit shift from r²SCAN in VASP, lined up by the atoms' potentials in each slab's middle, and followed to the interface along any field there.", "check_against_measurements": {"summary": "The barriers were compared with published measurements on 249 pairs, whatever face was measured and with a pair's two barriers related by its measured gap, and were 0.45 eV off for electrons and 0.53 for holes (root mean square), with the largest misses on wide gaps. Their differences between two substrates under one metal beat predicting none, though for electrons only narrowly without the gaps of over 5 eV, but those between two metals on one substrate didn't: they were 0.44 eV off against 0.38, though 70% of those measured at 0.2 eV or more had the right sign. The works were compared with those of 62 pairs, mostly from liquid drops on ceramics or glass and then raised by 28% (the median by which the solid metals' calculated surface energies exceed their liquids' measured surface tensions), and were 0.76 J/m² too high on average, most of all on nitrides, SiC and diamond, and their differences were worse than predicting none (1.04 against 0.54 J/m²). The dipole is unchecked. Where two metals' barriers were calculated to differ by 0.65 eV or more, the measured difference was typically a third of that, so a ranking of metals is the calculation's, and may not hold in real contacts. The 25 electron barriers that were calculated at 0.6 eV or less, with 1.5 eV or more for holes, were 0.5 eV too low on average. About a fifth of the library was added after this comparison: most of its magnets, ordered alloys and semimetals, every crystal of over 24 atoms, and those with Pr, Nd or a noble gas. Eleven electron barriers with those metals, seven of them Cr's, were then 0.77 eV off, or 0.43 without Cr on BN, which was 2.2 eV too low. Three more were stopped unfinished.", "properties": {"electron barrier": {"bar": "missed, with an error in a change of substrate of 0.63 eV, against a bar of 0.40 and 1.31 for predicting no change", "least_change_taken_as_resolved": "0.65 eV"}, "hole barrier": {"bar": "missed, with an error in a change of substrate of 0.80 eV, against a bar of 0.40 and 1.71 for predicting no change", "least_change_taken_as_resolved": "0.8 eV"}}, "failed": {"a barrier's change between two metals on one substrate": "an error of 0.44 eV, against a bar of 0.40 and 0.38 for predicting no change", "work of separation": "an error in a change of 1.04 J/m², against a bar of 0.45 and 0.54 for predicting no change"}}, "warnings": ["Nothing tests how far the two crystals would react in time, or whether this interface could be grown. Other faces, endings or oxygen contents can give very different values."], "caution": "Some of these results are doubtful; see the notes after them.", "substrate": {"formula": "LiRhO2", "space_group": "R-3m", "lattice_lengths_A": [3.034, 3.034, 13.973], "face": "(10-14)", "cells_in_the_ending": 1, "outer_planes_before_relaxing": "LiRhO₂, LiRhO₂ at 2.1 Å", "on_the_relaxed_bare_face": "each element's outermost atom lies at a depth of 0.0 Å for Rh, 0.0 Å for O and 0.1 Å for Li", "hse06_gap_eV": 3.38, "r2scan_rvv10_gap_without_spin_orbit_coupling_eV": 1.85, "spin_orbit_coupling_included": true, "bare_ionisation_energy_eV": 5.54, "bare_electron_affinity_eV": 2.16}, "film": {"formula": "NbN", "space_group": "P-6m2", "lattice_lengths_A": [2.948, 2.948, 2.873], "face": "(10-10)", "cells_in_the_ending": 1, "outer_planes_before_relaxing": "N, Nb at 0.9 Å, N at 2.6 Å", "on_the_relaxed_bare_face": "each element's outermost atom lies at a depth of 0.0 Å for N and 0.6 Å for Nb", "note": "The lattice lengths are the unstrained crystal's, and the bare levels the strained film's.", "bare_work_function_eV": 5.44}, "fit": "2 cells of NbN(10-10) on 1 of LiRhO₂(10-14), with [1-210] along [1-210], in 17.7 Å² and 56 atoms; the film is strained by +2.9% and +1.4% in the plane and −1.1% along its normal", "values": {"electron_barrier_eV": 2.16, "hole_barrier_eV": 1.22, "work_of_separation_J_per_m2": 3.05, "shortest_distance_across_A": 1.97, "interface_dipole_eV": 1.12}, "standard_errors": {}, "definitions": {"electron_barrier_eV": "The substrate's conduction edge less the Fermi level.", "hole_barrier_eV": "The Fermi level less the substrate's valence edge.", "work_of_separation_J_per_m2": "The energy to part the interface into two relaxed slabs, with the film still strained.", "shortest_distance_across_A": "The shortest distance between an atom of the substrate and one of the film.", "interface_dipole_eV": "How far joining raises the film's levels against the substrate's, from where a common vacuum level puts them."}, "search": ["the learned potential PET-MAD, with D3's dispersion, relaxed 32 placings, and has a work of separation of 3.17 J/m² for this one", "LiRhO₂ ends, before relaxing and in one cell of its face, in LiRhO₂, LiRhO₂ at 2.1 Å", "NbN ends, before relaxing and in one cell of its face, in N, Nb at 0.9 Å, N at 2.6 Å"], "other_endings": [], "bonding": "shortest distance across 1.97 Å (N–Rh, the film's atom first); contacts within 1.17 times their covalent radii and 0.7 Å of both atoms' shortest: N–Rh 5.7 per nm² at 1.97 Å, N–Li 5.7 per nm² at 2.05 Å, Nb–O 11.3 per nm² at 2.27–2.62 Å", "structure": {"cell_A": [[3.034, 0.0, 0.0], [0.0, 5.828, 0.0], [0.0, 0.0, 43.2]], "symbols": "O Li Rh O O Li Rh O O Li Rh O O Li Rh O O Li Rh O O Li Rh O O Li Rh O O Li Rh O O Li Rh O Nb N Nb N Nb N Nb N Nb N Nb N Nb N Nb N Nb N Nb N", "substrate_atoms": 36, "positions_from_the_learned_potential_A": [[1.51, 0.59, 6.95], [3.03, 4.98, 6.95], [3.03, 1.93, 6.91], [1.51, 3.36, 6.97], [3.03, 2.12, 8.88], [1.51, 0.56, 8.95], [1.52, 3.5, 9.01], [0.0, 4.88, 9.07], [1.52, 3.7, 11.09], [3.02, 2.2, 11.17], [0.0, 5.09, 11.11], [1.52, 0.66, 11.14], [3.03, 5.28, 13.15], [1.52, 3.76, 13.2], [1.52, 0.84, 13.2], [3.03, 2.24, 13.25], [1.52, 1.03, 15.25], [3.03, 5.34, 15.3], [3.03, 2.42, 15.3], [1.52, 3.82, 15.35], [3.03, 2.61, 17.35], [1.52, 1.09, 17.4], [1.52, 4.0, 17.4], [3.03, 5.4, 17.45], [1.52, 4.19, 19.44], [3.03, 2.68, 19.51], [0.0, 5.58, 19.49], [1.52, 1.13, 19.51], [0.0, 5.76, 21.55], [1.51, 4.21, 21.57], [1.52, 1.34, 21.56], [0.0, 2.73, 21.55], [1.53, 1.53, 23.59], [3.01, 5.74, 23.62], [0.01, 2.91, 23.68], [1.52, 4.28, 23.89], [1.52, 1.47, 36.29], [0.0, 2.92, 35.53], [0.0, 1.47, 33.84], [1.52, 2.92, 32.99], [1.52, 1.47, 31.3], [0.01, 2.92, 30.47], [0.0, 1.47, 28.77], [1.52, 2.92, 27.94], [1.52, 1.42, 26.23], [0.0, 2.9, 25.66], [1.52, 4.38, 36.29], [0.0, 0.01, 35.53], [0.0, 4.38, 33.84], [1.52, 0.01, 32.99], [1.52, 4.38, 31.3], [0.01, 0.01, 30.47], [0.0, 4.37, 28.76], [1.52, 0.01, 27.95], [1.52, 4.41, 26.14], [0.0, 0.03, 25.64]], "relaxed_positions_A": [[1.51, 0.59, 6.95], [3.03, 4.98, 6.95], [3.03, 1.93, 6.91], [1.51, 3.36, 6.97], [3.03, 2.12, 8.88], [1.51, 0.56, 8.95], [1.52, 3.5, 9.01], [0.0, 4.88, 9.07], [1.52, 3.7, 11.09], [3.02, 2.2, 11.17], [0.0, 5.09, 11.11], [1.52, 0.66, 11.14], [3.03, 5.28, 13.15], [1.52, 3.76, 13.2], [1.52, 0.84, 13.2], [3.03, 2.24, 13.25], [1.52, 1.03, 15.25], [3.03, 5.34, 15.3], [3.03, 2.42, 15.3], [1.52, 3.82, 15.35], [3.03, 2.61, 17.35], [1.52, 1.09, 17.4], [1.52, 4.0, 17.4], [3.03, 5.4, 17.45], [1.52, 4.19, 19.44], [3.03, 2.67, 19.51], [0.0, 5.58, 19.5], [1.52, 1.14, 19.54], [0.0, 5.76, 21.55], [1.52, 4.19, 21.54], [1.52, 1.33, 21.59], [0.0, 2.72, 21.58], [1.52, 1.55, 23.63], [3.03, 5.72, 23.63], [0.0, 2.92, 23.71], [1.52, 4.28, 23.92], [1.52, 1.47, 36.3], [-0.0, 2.92, 35.53], [-0.0, 1.46, 33.84], [1.52, 2.92, 32.99], [1.52, 1.46, 31.31], [0.0, 2.92, 30.47], [0.0, 1.46, 28.79], [1.52, 2.92, 27.95], [1.52, 1.42, 26.25], [0.0, 2.89, 25.68], [1.52, 4.38, 36.3], [-0.0, 0.01, 35.53], [-0.0, 4.38, 33.84], [1.52, 0.01, 32.99], [1.52, 4.38, 31.31], [0.0, 0.01, 30.47], [0.0, 4.38, 28.78], [1.52, 0.01, 27.98], [1.52, 4.4, 26.18], [0.0, 0.03, 25.68]], "largest_force_eV_per_A": 0.023}, "notes_on_the_results": {"known_limit": "Against measurements of liquid metals on crystals with a gap, this method's works of separation did worse than predicting no change. They are those of ideal, clean faces, and can be many times the measured ones, above all on diamond, SiC and nitrides. Our DFT code often warns that a k-mesh, which is shifted off Γ, lacks the crystal's symmetry. For 107 bulk crystals with that warning, the HSE06 gaps were within 0.1 eV of VASP's. Its effect on the slabs is untested. "}, "run_times": ["structure search with the learned potential PET-MAD and D3 (56 atoms): 83 s on 16 vCPUs (Intel Xeon).", "r²SCAN+rVV10 potentials and edges of a bulk crystal in our DFT code (4 atoms): 7 s on 16 vCPUs (AMD EPYC).", "HSE06 band edges of a bulk crystal in our DFT code (4 atoms): 5 s on 16 vCPUs (AMD EPYC).", "r²SCAN+rVV10 relaxation of a slab in our DFT code, 3 runs (20 to 56 atoms): 32 to 125 s each on 16 vCPUs (AMD EPYC).", "r²SCAN+rVV10 single point of a slab in our DFT code, 3 runs (20 to 56 atoms): 11 to 100 s each on 16 vCPUs (AMD EPYC)."]}